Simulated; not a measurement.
{"formula": "SbOF3", "space_group": "P2_12_12_1", "property": "effective masses", "method": {"name": "r²SCAN without spin–orbit coupling or phonons, as the bare bands' conductivity masses, averaged over each edge's carriers at 300 K", "program": "The DFT code and BoltzTraP2 26.3.1", "known_error": "We have no test on bands as narrow as its holes', whose masses depend strongly on the functional, and whose real carriers often hop as small polarons, while in our tests the electrons' masses of 12 semiconductors were 8% off HSE06's."}, "notes": ["A carrier's mass is the harmonic mean over directions.", "The distance to the next band is the least at one k-point, among the states within 0.1 eV of the edge.", "Coordinates of k are in the reciprocal axes of the conventional cell.", "The remaining notes are on the crystal's structure and ground state.", "The gap of a halide in r²SCAN is typically 25 to 35% too narrow, by our tests."], "caution": "The crystal's structure or ground state is in some doubt; see the notes after the results.", "structure": {"cell": {"a": 5.196, "b": 5.505, "c": 9.223}, "sites": [["Sb", "4a", 0.148, 0.1438, 0.1136], ["O", "4a", 0.1846, 0.658, 0.4714], ["F", "4a", 0.0412, 0.4528, 0.226], ["F", "4a", 0.0892, 0.8563, 0.7505], ["F", "4a", 0.2582, 0.1584, 0.5409]], "relaxed_in": "r²SCAN", "starting_structure": "a guess, made by putting other elements into another crystal's structure, and relaxing or resizing it with learned potentials"}, "values": {"electron_mass_mₑ": 0.55, "electron_masses_by_direction_mₑ": {"along c": 0.47, "along a": 0.58, "along b": 0.62}, "electron_density_of_states_mass_mₑ": 0.54, "effective_density_of_conduction_states_at_300_K_per_cm3": 1e+19, "conduction_bottom_at": "Γ", "distance_to_the_next_conduction_band_eV": 1.89, "hole_mass_mₑ": 12, "hole_masses_by_direction_mₑ": {"along a": 7.3, "along c": 16, "along b": 21}, "hole_density_of_states_mass_mₑ": 16, "effective_density_of_valence_states_at_300_K_per_cm3": 1.7e+21, "valence_top_at": "near k = (0, 0.27, 0)", "distance_to_the_next_valence_band_eV": 0.0}, "ground_state": {"method": "r²SCAN", "program": "dft", "energy_above_hull_meV_per_atom": 4, "magnetic_order": "none"}, "notes_on_the_results": {"notes": ["The remaining notes are on the crystal's structure and ground state.", "Only estimates put some other structures of this formula higher, so one may still be lower. They rest on stored DFT results in the DFT code's r²SCAN+D4, shifted by a fit to the scale of the DFT code's r²SCAN. Only the shift depends on structures that a learned potential relaxed."]}, "run_times": {"this_property": ["r²SCAN single point with band energies, 5 runs (20 atoms, 36 k-points): from 10 s (bands at 50 k-points) to 38 s (bands at 320 k-points) on 16 vCPUs (AMD EPYC), summing to 1.9 min.", "r²SCAN single point with band energies, 2 runs (20 atoms, 36 k-points): 15 s (bands at 1 k-point) and 17 s (bands at 4 k-points) on 4 vCPUs (AMD EPYC).", "BoltzTraP2, band interpolation and Boltzmann transport (20 atoms, 7 bands, 406 irreducible k-points): 16 s on 4 vCPUs (AMD EPYC).", "Together these used 33 vCPU-minutes."]}}